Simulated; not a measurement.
{"formula": "NbPS6", "space_group": "I4_1/acd", "property": "Bader charges", "method": {"name": "r²SCAN+rVV10, with Bader's analysis of the density", "program": "our DFT code", "known_error": "In our tests on over 100 crystals, our DFT code's and VASP's mean charges of an element differed by 0.01 e in the median, and by about 0.3 e at most, in perchlorates, where our DFT code's match a calculation with all the electrons."}, "notes": ["Sites are numbered by element in the order of the structure's list, and are given only where an element's atoms differ by 0.05 e or more.", "A Bader charge is not an oxidation state: in a salt it's usually smaller, and in an alloy it also counts how the atoms share the space.", "Our own script averages the atoms' charges, and gives any maximum of the density on a bond between two like atoms of a non-metal or metalloid to those atoms."], "caution": "The crystal's structure or ground state is in some doubt; see the notes after the results.", "structure": {"origin_choice": 2, "cell": {"a": 15.948, "c": 13.201}, "sites": [["Nb", "16f", 0.0757, 0.3257, 0.125], ["P", "16e", 0.4307, 0, 0.25], ["S", "32g", 0.0012, 0.0304, 0.6255], ["S", "32g", 0.0439, 0.2041, 0.0015], ["S", "32g", 0.1454, 0.1025, 0.768]], "relaxed_in": "r²SCAN+rVV10", "starting_structure": "a guess, made by putting other elements into another crystal's structure, and relaxing or resizing it with learned potentials"}, "values": {"mean_charges_e": {"Nb": 1.96, "P": 1.65, "S": -0.6}, "charges_of_unlike_sites_e": {"S1": -0.76, "S2": -0.33, "S3": -0.71}, "mean_basin_volumes_Å3": {"Nb": 11.6, "P": 10.0, "S": 27.7}}, "ground_state": {"method": "r²SCAN+rVV10", "program": "our DFT code", "energy_above_hull_meV_per_atom": 1, "magnetic_order": "none"}, "notes_on_the_results": {"notes": ["The basins leave out 11% of the cell, where the density is under 0.001 electrons per bohr³.", "The remaining notes are on the crystal's structure and ground state.", "At its size, the gap in r²SCAN+rVV10 is typically 20 to 40% too narrow, by our tests, and can be under half the real one."]}, "run_times": {"this_property": ["Our DFT code, r²SCAN+rVV10 single point with Bader charges (64 atoms, 3×3×3 k-mesh): 58 s on 16 vCPUs (AMD EPYC)."]}}